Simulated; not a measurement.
{"formula": "Fr2KYBr6", "space_group": "Fm-3m", "property": "effective masses", "method": {"name": "r²SCAN+rVV10 without spin–orbit coupling or phonons, as the bare bands' conductivity masses, averaged over each edge's carriers at 300 K", "program": "The DFT code and BoltzTraP2 26.3.1", "known_error": "In our tests against HSE06 with spin–orbit coupling, r²SCAN's mean masses were 8% off for the electrons of 12 semiconductors and 13% off for the holes of nine, which were mostly too light."}, "notes": ["The distance to the next band is the least at one k-point, among the states within 0.1 eV of the edge.", "Spin–orbit coupling on its heavy atoms can change the masses markedly.", "Spin–orbit coupling splits a degenerate valence top, and in our tests on nine cubic crystals made the holes' density-of-states mass 1.8 times lighter.", "The remaining notes are on the crystal's structure and ground state.", "Nearly all the compounds of Fr from which the hull is built are copies of like elements' compounds, so a missing competing phase is likelier than usual.", "The gap of a halide in r²SCAN+rVV10 is typically 25 to 35% too narrow, by our tests."], "structure": {"cell": {"a": 11.661}, "sites": [["Fr", "8c", 0.25, 0.25, 0.25], ["K", "4a", 0, 0, 0], ["Y", "4b", 0.5, 0.5, 0.5], ["Br", "24e", 0.2627, 0, 0]], "relaxed_in": "r²SCAN+rVV10", "starting_structure": "a guess, made by putting other elements into another crystal's structure, with its cell estimated from like compounds, by learned potentials and a fit to DFT's volumes"}, "values": {"electron_mass_mₑ": 1.5, "electron_density_of_states_mass_mₑ": 4.1, "effective_density_of_conduction_states_at_300_K_per_cm3": 2.1e+20, "conduction_bottom_at": "Γ", "distance_to_the_next_conduction_band_eV": 0.0, "hole_mass_mₑ": 2.3, "hole_density_of_states_mass_mₑ": 8.5, "effective_density_of_valence_states_at_300_K_per_cm3": 6.2e+20, "valence_top_at": "Γ", "distance_to_the_next_valence_band_eV": 0.0}, "ground_state": {"method": "r²SCAN+rVV10", "program": "dft", "energy_above_hull_meV_per_atom": 4, "magnetic_order": "none"}, "notes_on_the_results": {"notes": ["Three bands meet at the valence top, to within 5 meV."]}, "run_times": {"this_property": ["r²SCAN+rVV10 single point with band energies, 2 runs (10 atoms, 3×3×3 k-mesh): 14 s (bands at 10 k-points) and 19 s (bands at 1 k-point) on 4 vCPUs.", "r²SCAN+rVV10 single point with band energies, 5 runs (10 atoms, 3×3×3 k-mesh): from 13 s (bands at 57 k-points) to 55 s (bands at 320 k-points) on 16 vCPUs (Intel Xeon), summing to 2.4 min.", "BoltzTraP2, band interpolation and Boltzmann transport (10 atoms, 10 bands, 213 irreducible k-points): 6 s on 4 vCPUs (AMD EPYC).", "Together these used 40 vCPU-minutes."]}}